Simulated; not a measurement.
{"series": "Adsorption of compounds of Ga on bare anatase TiO₂(101)", "what_changes": "the ligands", "about": "These values are gathered from the members' own records, and the series may have further members that aren't given here. A pair of members is compared in the methods that have both. The methods disagree on it if two put it in opposite orders, each by more than any stated margin, and it's otherwise too close to tell if one is within that margin. Signs are counted likewise. A percentage is null where the mean size is within the margin. Agreement between methods doesn't show that they're right.", "quantities": [{"quantity": "adsorption energy, in eV", "methods_and_checks": ["Plane-wave PAW DFT, with one adsorbate in a periodic slab's cell. A learned potential proposed the poses, r²SCAN+rVV10 relaxed the best, and the other functionals took its lowest structure, which they relaxed again on metals and left as it was elsewhere, so another form may be lower in them. Each value is for the lowest structure found in which the adsorbate stays whole, counted from the clean slab and the free adsorbate, and is negative for binding. A member that reacted in every start, or in effect in its lowest structure, is missing. Reactions weren't searched for and no barrier was calculated, so a member with no remark on a lower product may be only metastable too. Members can also differ in their cell, as each one's coverage shows, and unlike surfaces in their slab's thickness and in how fully they're ended."], "members": [{"member": "GaCl3", "note": "0.9 per nm²; Ga bonded to the surface's O at 1.87 Å; counted from the monomer, though its vapour can be largely dimers; its class is unchecked against measurements", "r²SCAN+rVV10": -2.23, "rev-vdW-DF2": -1.84, "RPBE-D3": -1.76, "HSE06-D3": -2.33, "ωB97M-V": -2.22}, {"member": "GaMe3", "note": "0.9 per nm²; Ga bonded to the surface's O at 2.13 Å; its class is unchecked against measurements", "r²SCAN+rVV10": -1.13, "rev-vdW-DF2": -0.85, "RPBE-D3": -1.0, "HSE06-D3": -1.21, "ωB97M-V": -1.11}, {"member": "GaEt3", "note": "0.9 per nm²; Ga bonded to the surface's O at 2.14 Å; its class is unchecked against measurements", "r²SCAN+rVV10": -1.44, "rev-vdW-DF2": -1.12, "RPBE-D3": -1.28, "HSE06-D3": -1.57, "ωB97M-V": -1.42}], "agreement": {"margin": 0.05, "all methods": {"on_each_member's_sign": {"agree": 3, "disagree": 0}, "on_each_pair's_order": {"agree": 3, "disagree": 0}}, "rev-vdW-DF2 against r²SCAN+rVV10": {"on_each_member's_sign": {"agree": 3, "disagree": 0}, "on_each_pair's_order": {"agree": 3, "disagree": 0}, "mean_difference": 0.33, "mean_absolute_difference_as_percent_of_the_mean_size": 20.6, "mean_absolute_difference_in_changes_between_members_as_percent_of_their_mean_size": 10.0}, "RPBE-D3 against r²SCAN+rVV10": {"on_each_member's_sign": {"agree": 3, "disagree": 0}, "on_each_pair's_order": {"agree": 3, "disagree": 0}, "mean_difference": 0.253, "mean_absolute_difference_as_percent_of_the_mean_size": 15.8, "mean_absolute_difference_in_changes_between_members_as_percent_of_their_mean_size": 30.9}, "HSE06-D3 against r²SCAN+rVV10": {"on_each_member's_sign": {"agree": 3, "disagree": 0}, "on_each_pair's_order": {"agree": 3, "disagree": 0}, "mean_difference": -0.103, "mean_absolute_difference_as_percent_of_the_mean_size": 6.5, "mean_absolute_difference_in_changes_between_members_as_percent_of_their_mean_size": 4.5}, "ωB97M-V against r²SCAN+rVV10": {"on_each_member's_sign": {"agree": 3, "disagree": 0}, "on_each_pair's_order": {"agree": 3, "disagree": 0}, "mean_difference": 0.0167, "mean_absolute_difference_as_percent_of_the_mean_size": 1.0, "mean_absolute_difference_in_changes_between_members_as_percent_of_their_mean_size": 0.9}}}]}